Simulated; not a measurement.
{"material": "P-6m2 MoC(11-20) on P6₃/mmc LiNbO₂(0001)", "family": "metals on semiconductors and insulators", "design": {"substrate": "LiNbO2", "film": "MoC", "fit": 1}, "method": "One abrupt interface between two stoichiometric slabs in vacuum, at 0 K, with the film strained to the substrate. Indices are on the axes of each space group's standard setting. Each crystal was relaxed beforehand in r²SCAN+rVV10 in VASP. The learned potential PET-MAD ranked its faces and endings, and with D3 chose the arrangement, and but for magnetic metals and some other magnets set the film's thinning and inner displacements and each slab's far face, which DFT holds as they are. r²SCAN+rVV10 in our DFT code (PAW, 480 eV, dipole correction) relaxed up to 6 Å on each side of the interface, and the same atoms of each slab alone, for up to three pairs of endings. The values are those of the pair with the highest work of separation less the cost of its two cuts, which is the potential's less what the bare slabs gain in DFT. Band edges are those of the unstrained bulk crystals in HSE06, plus any spin–orbit shift from r²SCAN in VASP, lined up by the atoms' potentials in each slab's middle, and followed to the interface along any field there.", "check_against_measurements": {"summary": "The barriers were compared with published measurements on 249 pairs, whatever face was measured and with a pair's two barriers related by its measured gap, and were 0.45 eV off for electrons and 0.53 for holes (root mean square), with the largest misses on wide gaps. Their differences between two substrates under one metal beat predicting none, though for electrons only narrowly without the gaps of over 5 eV, but those between two metals on one substrate didn't: they were 0.44 eV off against 0.38, though 70% of those measured at 0.2 eV or more had the right sign. The works were compared with those of 62 pairs, mostly from liquid drops on ceramics or glass and then raised by 28% (the median by which the solid metals' calculated surface energies exceed their liquids' measured surface tensions), and were 0.76 J/m² too high on average, most of all on nitrides, SiC and diamond, and their differences were worse than predicting none (1.04 against 0.54 J/m²). The dipole is unchecked. Where two metals' barriers were calculated to differ by 0.65 eV or more, the measured difference was typically a third of that, so a ranking of metals is the calculation's, and may not hold in real contacts. The 25 electron barriers that were calculated at 0.6 eV or less, with 1.5 eV or more for holes, were 0.5 eV too low on average. About a fifth of the library was added after this comparison: most of its magnets, ordered alloys and semimetals, every crystal of over 24 atoms, and those with Pr, Nd or a noble gas. Eleven electron barriers with those metals, seven of them Cr's, were then 0.77 eV off, or 0.43 without Cr on BN, which was 2.2 eV too low. Three more were stopped unfinished.", "properties": {"electron barrier": {"bar": "missed, with an error in a change of substrate of 0.63 eV, against a bar of 0.40 and 1.31 for predicting no change", "least_change_taken_as_resolved": "0.65 eV"}, "hole barrier": {"bar": "missed, with an error in a change of substrate of 0.80 eV, against a bar of 0.40 and 1.71 for predicting no change", "least_change_taken_as_resolved": "0.8 eV"}}, "failed": {"a barrier's change between two metals on one substrate": "an error of 0.44 eV, against a bar of 0.40 and 0.38 for predicting no change", "work of separation": "an error in a change of 1.04 J/m², against a bar of 0.45 and 0.54 for predicting no change"}}, "known_limit": "Against measurements of liquid metals on crystals with a gap, this method's works of separation did worse than predicting no change. They are those of ideal, clean faces, and can be many times the measured ones, above all on diamond, SiC and nitrides.", "warnings": ["Nothing tests how far the two crystals would react in time, or whether this interface could be grown. Other faces, endings or oxygen contents can give very different values."], "caution": "Some of these results are doubtful; see the notes after them.", "substrate": {"formula": "LiNbO2", "space_group": "P6_3/mmc", "lattice_lengths_A": [2.896, 2.896, 10.366], "face": "(0001)", "cells_in_the_ending": 2, "outer_planes_before_relaxing": "Li, O₂ at 1.3 Å, Nb₂ at 2.6 Å", "on_the_relaxed_bare_face": "each element's outermost atom lies at a depth of 0.0 Å for Li, 0.9 Å for O and 2.2 Å for Nb", "hse06_gap_eV": 2.36, "r2scan_rvv10_gap_without_spin_orbit_coupling_eV": 1.85, "spin_orbit_coupling_included": true, "bare_ionisation_energy_eV": 1.8, "bare_electron_affinity_eV": -0.56}, "film": {"formula": "MoC", "space_group": "P-6m2", "lattice_lengths_A": [2.909, 2.909, 2.82], "face": "(11-20)", "cells_in_the_ending": 1, "outer_planes_before_relaxing": "MoC, MoC at 1.5 Å, MoC at 2.9 Å", "on_the_relaxed_bare_face": "each element's outermost atom lies at a depth of 0.0 Å for Mo and 0.1 Å for C", "note": "The lattice lengths are the unstrained crystal's, and the bare levels the strained film's.", "bare_work_function_eV": 4.29}, "fit": "1 cell of MoC(11-20) on 2 of LiNbO₂(0001), with [0001] along [2-1-10], in 14.5 Å² and 48 atoms; the film is strained by +2.7% and −0.4% in the plane and −0.8% along its normal", "values": {"electron_barrier_eV": 1.93, "hole_barrier_eV": 0.43, "work_of_separation_J_per_m2": 1.67, "shortest_distance_across_A": 2.26, "interface_dipole_eV": 2.93}, "standard_errors": {}, "definitions": {"electron_barrier_eV": "The substrate's conduction edge less the Fermi level.", "hole_barrier_eV": "The Fermi level less the substrate's valence edge.", "work_of_separation_J_per_m2": "The energy to part the interface into two relaxed slabs, with the film still strained.", "shortest_distance_across_A": "The shortest distance between an atom of the substrate and one of the film.", "interface_dipole_eV": "How far joining raises the film's levels against the substrate's, from where a common vacuum level puts them."}, "search": ["the learned potential PET-MAD, with D3's dispersion, relaxed 32 placings, and has a work of separation of 1.99 J/m² for this one", "LiNbO₂(0001) is made neutral by a partly filled outer plane, and ends, before relaxing and in 2 cells of its face, in Li, O₂ at 1.3 Å, Nb₂ at 2.6 Å", "MoC ends, before relaxing and in one cell of its face, in MoC, MoC at 1.5 Å, MoC at 2.9 Å"], "other_endings": [], "bonding": "shortest distance across 2.26 Å (C–Li, the film's atom first); contacts within 1.17 times their covalent radii and 0.7 Å of both atoms' shortest: C–Li 13.8 per nm² at 2.26 Å, Mo–O 6.9 per nm² at 2.38 Å, Mo–Li 13.8 per nm² at 2.61–2.82 Å", "structure": {"cell_A": [[-1.448, 2.508, 0.0], [-4.344, -2.508, 0.0], [0.0, 0.0, 44.8]], "symbols": "Li O O Nb Nb O O Li Li O O Nb Nb O O Li Li O O Nb Nb O O Li Li O O Nb Nb O O Li Mo C Mo C Mo C Mo C Mo C Mo C Mo C Mo C", "substrate_atoms": 32, "positions_from_the_learned_potential_A": [[-5.75, 0.02, 6.72], [-1.42, 0.85, 7.55], [-4.36, 0.82, 7.62], [-2.91, 1.67, 8.87], [-4.33, -0.83, 8.94], [-1.46, 0.83, 10.21], [-4.33, 0.84, 10.25], [-1.45, 2.5, 11.49], [-2.88, 0.01, 11.48], [-2.9, 1.67, 12.75], [-4.34, -0.84, 12.75], [-1.45, 0.84, 14.07], [-2.9, -1.67, 14.07], [-2.9, 1.67, 15.4], [-4.34, -0.84, 15.4], [0.0, 0.0, 16.67], [-2.9, -0.0, 16.67], [-1.45, 0.84, 17.93], [-2.9, -1.67, 17.93], [-2.9, 1.67, 19.26], [-4.34, -0.84, 19.26], [-1.45, 0.84, 20.58], [-2.9, -1.67, 20.58], [-0.01, 0.0, 21.85], [-2.9, -0.01, 21.85], [-2.9, 1.66, 23.09], [-4.35, -0.84, 23.09], [-1.44, 0.84, 24.41], [-4.36, 0.82, 24.43], [-2.9, 1.67, 25.67], [-4.35, -0.85, 25.76], [-2.64, 0.15, 26.81], [-2.44, 0.26, 38.08], [-1.93, 2.22, 37.98], [-4.69, -1.04, 36.76], [-3.98, 1.03, 36.76], [-2.51, 0.22, 35.29], [-1.77, 2.31, 35.29], [-4.67, -1.04, 33.87], [-3.95, 1.05, 33.86], [-2.5, 0.22, 32.4], [-1.78, 2.31, 32.42], [-4.68, -1.04, 30.98], [-3.95, 1.05, 30.98], [-2.52, 0.21, 29.53], [-1.78, 2.31, 29.48], [-4.61, -1.0, 28.15], [-4.07, 0.99, 28.27]], "relaxed_positions_A": [[-5.75, 0.02, 6.72], [-1.42, 0.85, 7.55], [-4.36, 0.82, 7.62], [-2.91, 1.67, 8.87], [-4.33, -0.83, 8.94], [-1.46, 0.83, 10.21], [-4.33, 0.84, 10.25], [-1.45, 2.5, 11.49], [-2.88, 0.01, 11.48], [-2.9, 1.67, 12.75], [-4.34, -0.84, 12.75], [-1.45, 0.84, 14.07], [-2.9, -1.67, 14.07], [-2.9, 1.67, 15.4], [-4.34, -0.84, 15.4], [0.0, 0.0, 16.67], [-2.9, 0.0, 16.67], [-1.45, 0.84, 17.93], [-2.9, -1.67, 17.93], [-2.9, 1.67, 19.26], [-4.34, -0.84, 19.26], [-1.45, 0.84, 20.58], [-2.9, -1.67, 20.58], [0.0, 0.0, 21.85], [-2.89, 0.0, 21.85], [-2.88, 1.68, 23.12], [-4.33, -0.83, 23.12], [-1.43, 0.84, 24.44], [-4.34, 0.84, 24.45], [-2.88, 1.68, 25.72], [-4.33, -0.83, 25.8], [-2.72, 0.1, 26.78], [-2.48, 0.25, 38.13], [-1.97, 2.2, 38.03], [-4.73, -1.06, 36.8], [-4.02, 1.02, 36.8], [-2.55, 0.2, 35.34], [-1.82, 2.29, 35.34], [-4.72, -1.05, 33.92], [-3.99, 1.03, 33.91], [-2.54, 0.2, 32.47], [-1.82, 2.29, 32.47], [-4.71, -1.05, 31.03], [-3.99, 1.04, 31.03], [-2.54, 0.2, 29.59], [-1.8, 2.3, 29.55], [-4.65, -1.02, 28.15], [-4.12, 0.96, 28.33]], "largest_force_eV_per_A": 0.011}, "notes_on_the_results": {"warnings": ["Alone, the slab of LiNbO₂ has states deep in its gap, as a face that isn't fully reconstructed does. Its bare levels, the dipole and the work may therefore be far from a real surface's, and so may the line-up where the crystals hardly bond."]}, "run_times": ["structure search with the learned potential PET-MAD and D3 (48 atoms): 73 s on 16 vCPUs (AMD EPYC).", "r²SCAN+rVV10 potentials and edges of a bulk crystal in our DFT code (8 atoms): 8 s on 16 vCPUs (AMD EPYC).", "HSE06 band edges of a bulk crystal in our DFT code (8 atoms): 5 s on 16 vCPUs (AMD EPYC).", "r²SCAN+rVV10 relaxation of a slab in our DFT code, 2 runs (16 to 48 atoms): 42 to 128 s each on 16 vCPUs (Intel Xeon).", "r²SCAN+rVV10 single point of a slab in our DFT code, 2 runs (16 to 48 atoms): 12 to 109 s each on 16 vCPUs (Intel Xeon).", "r²SCAN+rVV10 relaxation of a slab in our DFT code (32 atoms): 37 s on 16 vCPUs (AMD EPYC).", "r²SCAN+rVV10 single point of a slab in our DFT code (32 atoms): 101 s on 16 vCPUs (Intel Xeon)."]}